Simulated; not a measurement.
{"formula": "RbRa4O5", "space_group": "C2/m", "property": "Bader charges", "method": {"name": "r²SCAN, with Bader's analysis of the density", "program": "our DFT code", "known_error": "In our tests on over 100 crystals, our DFT code's and VASP's mean charges of an element differed by 0.01 e in the median, and by about 0.3 e at most, in perchlorates, where our DFT code's match a calculation with all the electrons."}, "notes": ["Sites are numbered by element in the order of the structure's list, and are given only where an element's atoms differ by 0.05 e or more.", "A Bader charge is not an oxidation state: in a salt it's usually smaller, and in an alloy it also counts how the atoms share the space.", "Our own script averages the atoms' charges, and gives any maximum of the density on a bond between two like atoms of a non-metal or metalloid to those atoms.", "Electrons between the atoms, as in an electride, count as an atom's unless the density has a maximum there.", "The values leave out spin–orbit coupling.", "The remaining notes are on the crystal's structure and ground state.", "Nearly all the compounds of Ra from which the hull is built are copies of like elements' compounds, so a missing competing phase is likelier than usual.", "r²SCAN can give a metal moments that are too large, or that the real one lacks, and can choose the wrong order."], "caution": "The crystal's structure or ground state is in some doubt; see the notes after the results.", "values": {"mean_charges_e": {"Rb": 0.8, "Ra": 1.54, "O": -1.39}, "charges_of_unlike_sites_e": {"O1": -1.39, "O2": -1.42, "O3": -1.37}, "mean_basin_volumes_Å3": {"Rb": 25.6, "Ra": 28.8, "O": 18.3}}, "structure": {"cell": {"a": 13.514, "b": 4.102, "c": 9.9, "beta": 122.21}, "sites": [["Rb", "2a", 0, 0, 0], ["Ra", "4i", 0.2074, 0, 0.8019], ["Ra", "4i", 0.4039, 0, 0.6109], ["O", "2c", 0, 0, 0.5], ["O", "4i", 0.2095, 0, 0.3197], ["O", "4i", 0.3881, 0, 0.1073]], "relaxed_in": "r²SCAN", "starting_structure": "a guess, made by putting other elements into another crystal's structure, with its cell estimated from like compounds, by learned potentials and a fit to DFT's volumes"}, "ground_state": {"method": "r²SCAN", "program": "our DFT code", "energy_above_hull_meV_per_atom": 31, "magnetic_order": "ferromagnetic", "kind_of_order_is_decided_in_this_method": false}, "notes_on_the_results": {"notes": ["The remaining notes are on the crystal's structure and ground state.", "The magnetic order is undecided, since the lowest states are too close to rank with confidence.", "The crystal's carriers and moments are those of holes in its anions' p bands. A functional without exact exchange spreads such holes too far, and so can a hybrid on the same symmetric structure. A real crystal would probably trap them, on single anions or in bonds between two, and not be a magnetic metal."]}, "run_times": {"this_property": ["Our DFT code, r²SCAN single point with Bader charges (10 atoms, 576 k-points, spin-polarised): 67 s on 16 vCPUs (Intel Xeon)."]}}